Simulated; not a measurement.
{"material": "Fm-3m Ar(100) on I4/mmm K₂MgH₄(001)", "family": "junctions of semiconductors and insulators", "design": {"substrate": "K2MgH4", "film": "Ar", "fit": 1}, "method": "One abrupt interface between two stoichiometric slabs in vacuum, at 0 K, with the film strained to the substrate. Indices are on the axes of each space group's standard setting. Each crystal was relaxed beforehand in r²SCAN+rVV10 in VASP. The learned potential PET-MAD ranked its faces and endings, and with D3 chose the arrangement, and but for magnetic metals and some other magnets set the film's thinning and inner displacements and each slab's far face, which DFT holds as they are. r²SCAN+rVV10 in our DFT code (PAW, 480 eV, dipole correction) relaxed up to 6 Å on each side of the interface, and the same atoms of each slab alone, for up to three pairs of endings. The values are those of the pair with the highest work of separation less the cost of its two cuts, which is the potential's less what the bare slabs gain in DFT. Band edges are those of the unstrained bulk crystals in HSE06, plus any spin–orbit shift from r²SCAN in VASP, lined up by the atoms' potentials in each slab's middle, and followed to the interface along any field there.", "check_against_measurements": {"summary": "The valence offsets were compared with published measurements on 103 pairs, whatever face was measured, and the conduction offsets on 40, many of them derived from measured gaps. They were 0.91 and 0.93 eV off (root mean square). Half of the valence offsets were within 0.38 eV, but 19 missed by over 1 eV, and the worst by 3.9 eV. Sorted afterwards, those with a face that is said to be made neutral by a partly filled plane, or with a warning of a field, did no better than predicting no change, and those with a gap of over 6 eV were about 1.2 eV off. The work and the dipole are unchecked. About a fifth of the library was added after this comparison: most of its magnets, ordered alloys and semimetals, every crystal of over 24 atoms, and those with Pr, Nd or a noble gas.", "properties": {"valence offset": {"bar": "missed, with a mean error in a change of 0.92 eV, against a bar of 0.35 and 1.76 for predicting no change", "least_change_taken_as_resolved": "0.95 eV"}, "conduction offset": {"bar": "missed, with a mean error in a change of 0.70 eV, against a bar of 0.35 and 1.42 for predicting no change", "least_change_taken_as_resolved": "0.95 eV"}}}, "known_limit": "Our DFT code often warns that a k-mesh, which is shifted off Γ, lacks the crystal's symmetry. For 107 bulk crystals with that warning, the HSE06 gaps were within 0.1 eV of VASP's. Its effect on the slabs is untested.", "warnings": ["Nothing tests how far the two crystals would react in time, or whether this interface could be grown. Other faces, endings or oxygen contents can give very different values."], "substrate": {"formula": "K2MgH4", "space_group": "I4/mmm", "lattice_lengths_A": [3.986, 3.986, 13.451], "face": "(001)", "cells_in_the_ending": 1, "outer_planes_before_relaxing": "KH, MgH₂ at 2.0 Å", "on_the_relaxed_bare_face": "each element's outermost atom lies at a depth of 0.0 Å for H, 0.0 Å for K and 2.0 Å for Mg", "hse06_gap_eV": 4.6, "r2scan_rvv10_gap_without_spin_orbit_coupling_eV": 4.06, "spin_orbit_coupling_included": false, "bare_ionisation_energy_eV": 4.19, "bare_electron_affinity_eV": -0.41}, "film": {"formula": "Ar", "space_group": "Fm-3m", "lattice_lengths_A": [5.176, 5.176, 5.176], "face": "(100)", "cells_in_the_ending": 1, "outer_planes_before_relaxing": "Ar, Ar at 2.6 Å", "note": "The lattice lengths are the unstrained crystal's, and the bare levels the strained film's.", "hse06_gap_eV": 10.41, "r2scan_rvv10_gap_without_spin_orbit_coupling_eV": 9.53, "spin_orbit_coupling_included": false, "bare_ionisation_energy_eV": 10.89, "bare_electron_affinity_eV": 0.48}, "fit": "5 cells of Ar(100) on 4 of K₂MgH₄(001), with [031] along [010], in 63.6 Å² and 119 atoms; the film is strained by −2.6% and −2.6% in the plane and +4.1% along its normal", "values": {"valence_offset_eV": -6.82, "conduction_offset_eV": -1.01, "work_of_separation_J_per_m2": 0.1, "shortest_distance_across_A": 3.49, "interface_dipole_eV": -0.12, "alignment": "staggered (type II), with the lower conduction edge in Ar and the higher valence edge in K₂MgH₄"}, "standard_errors": {}, "definitions": {"valence_offset_eV": "The film's valence edge less the substrate's.", "conduction_offset_eV": "The film's conduction edge less the substrate's.", "work_of_separation_J_per_m2": "The energy to part the interface into two relaxed slabs, with the film still strained.", "shortest_distance_across_A": "The shortest distance between an atom of the substrate and one of the film.", "interface_dipole_eV": "How far joining raises the film's levels against the substrate's, from where a common vacuum level puts them."}, "search": ["the learned potential PET-MAD, with D3's dispersion, relaxed 32 placings, and has a work of separation of 0.06 J/m² for this one", "K₂MgH₄ ends, before relaxing and in one cell of its face, in KH, MgH₂ at 2.0 Å"], "other_endings": [], "bonding": "shortest distance across 3.49 Å (Ar–K, the film's atom first); contacts within 1.17 times their covalent radii and 0.7 Å of both atoms' shortest: Ar–K 1.6 per nm² at 3.49 Å", "structure": {"cell_A": [[7.972, 0.0, 0.0], [0.0, 7.972, 0.0], [0.0, 0.0, 51.2]], "symbols": "H K Mg H H K H H K Mg H H K H H K Mg H H K H H K Mg H H K H H K Mg H H K H H K Mg H H K H H K Mg H H K H H K Mg H H K H H K Mg H H K H H K Mg H H K H H K Mg H H K H H K Mg H H K H Ar Ar Ar Ar Ar Ar Ar Ar Ar Ar Ar Ar Ar Ar Ar Ar Ar Ar Ar Ar Ar Ar Ar Ar Ar Ar Ar Ar Ar Ar Ar Ar Ar Ar Ar", "substrate_atoms": 84, "positions_from_the_learned_potential_A": [[7.97, 7.97, 6.78], [1.99, 1.99, 6.82], [7.97, 0.0, 8.76], [1.99, 0.0, 8.77], [0.0, 1.99, 8.78], [1.99, 1.99, 10.69], [7.97, 7.97, 10.76], [1.99, 1.99, 13.46], [0.0, 0.0, 13.51], [1.99, 1.99, 15.46], [0.0, 1.99, 15.46], [1.99, 0.0, 15.46], [0.0, 0.0, 17.41], [1.99, 1.99, 17.46], [7.97, 7.97, 20.14], [1.99, 1.99, 20.23], [0.0, 7.97, 22.15], [1.99, 0.0, 22.12], [0.0, 1.99, 22.12], [2.0, 1.99, 24.07], [3.99, 3.99, 24.1], [7.97, 3.98, 6.78], [1.99, 5.97, 6.82], [7.97, 3.99, 8.76], [1.99, 3.99, 8.77], [0.0, 5.98, 8.78], [1.99, 5.98, 10.69], [7.97, 3.98, 10.76], [1.99, 5.98, 13.46], [0.0, 3.99, 13.51], [1.99, 5.98, 15.46], [0.0, 5.98, 15.46], [1.99, 3.99, 15.46], [0.0, 3.99, 17.41], [1.99, 5.98, 17.46], [7.97, 3.98, 20.14], [1.99, 5.98, 20.23], [0.0, 3.99, 22.15], [1.99, 3.99, 22.12], [0.0, 5.98, 22.12], [1.99, 5.98, 24.13], [3.99, 0.0, 24.1], [3.98, 7.97, 6.78], [5.98, 1.99, 6.82], [3.98, 0.0, 8.76], [5.98, 0.0, 8.77], [3.99, 1.99, 8.78], [5.97, 1.99, 10.69], [3.98, 7.97, 10.76], [5.98, 1.99, 13.46], [3.99, 0.0, 13.51], [5.98, 1.99, 15.46], [3.99, 1.99, 15.46], [5.98, 0.0, 15.46], [3.99, 0.0, 17.41], [5.98, 1.99, 17.46], [3.99, 7.97, 20.14], [5.98, 1.99, 20.23], [3.99, 0.0, 22.15], [5.98, 0.0, 22.12], [3.99, 1.99, 22.12], [5.98, 1.99, 24.13], [0.0, 3.98, 24.1], [3.98, 3.98, 6.78], [5.98, 5.97, 6.82], [3.98, 3.99, 8.76], [5.98, 3.99, 8.77], [3.99, 5.98, 8.78], [5.97, 5.98, 10.69], [3.98, 3.98, 10.76], [5.98, 5.98, 13.46], [3.99, 3.99, 13.51], [5.98, 5.98, 15.46], [3.99, 5.98, 15.46], [5.98, 3.99, 15.46], [3.99, 3.99, 17.41], [5.98, 5.98, 17.46], [3.98, 3.98, 20.14], [5.98, 5.98, 20.23], [3.99, 3.99, 22.15], [5.98, 3.99, 22.12], [3.99, 5.98, 22.12], [5.97, 5.97, 24.11], [0.0, 7.97, 24.1], [3.8, 6.88, 44.42], [3.03, 4.51, 41.64], [3.84, 6.91, 38.78], [3.04, 4.52, 36.08], [3.84, 6.91, 33.39], [2.93, 4.45, 30.47], [3.75, 6.75, 27.7], [5.4, 3.69, 44.42], [4.63, 1.32, 41.64], [5.43, 3.72, 38.78], [4.64, 1.33, 36.08], [5.43, 3.72, 33.39], [4.51, 1.28, 30.48], [5.37, 3.62, 27.68], [0.61, 5.29, 44.42], [7.82, 2.91, 41.64], [0.65, 5.32, 38.78], [7.83, 2.92, 36.08], [0.65, 5.32, 33.39], [7.73, 2.86, 30.49], [0.55, 5.3, 27.73], [2.21, 2.1, 44.42], [1.44, 7.7, 41.64], [2.25, 2.13, 38.78], [1.45, 7.71, 36.08], [2.25, 2.13, 33.39], [1.35, 7.65, 30.49], [2.11, 2.02, 27.6], [6.99, 0.5, 44.42], [6.22, 6.1, 41.64], [7.03, 0.53, 38.78], [6.23, 6.11, 36.08], [7.03, 0.53, 33.39], [6.12, 6.05, 30.54], [6.84, 0.44, 27.78]], "relaxed_positions_A": [[7.97, 7.97, 6.78], [1.99, 1.99, 6.82], [7.97, 0.0, 8.76], [1.99, 0.0, 8.77], [0.0, 1.99, 8.78], [1.99, 1.99, 10.69], [7.97, 7.97, 10.76], [1.99, 1.99, 13.46], [0.0, 0.0, 13.51], [1.99, 1.99, 15.46], [0.0, 1.99, 15.46], [1.99, 0.0, 15.46], [0.0, 0.0, 17.41], [1.99, 1.99, 17.46], [7.97, 7.97, 20.18], [1.99, 1.99, 20.23], [0.0, 7.97, 22.19], [1.99, -0.0, 22.18], [-0.0, 1.99, 22.18], [1.99, 1.99, 24.13], [3.98, 3.99, 24.18], [7.97, 3.98, 6.78], [1.99, 5.97, 6.82], [7.97, 3.99, 8.76], [1.99, 3.99, 8.77], [0.0, 5.98, 8.78], [1.99, 5.98, 10.69], [7.97, 3.98, 10.76], [1.99, 5.98, 13.46], [0.0, 3.99, 13.51], [1.99, 5.98, 15.46], [0.0, 5.98, 15.46], [1.99, 3.99, 15.46], [0.0, 3.99, 17.41], [1.99, 5.98, 17.46], [7.97, 3.99, 20.18], [1.99, 5.98, 20.24], [-0.0, 3.99, 22.19], [1.99, 3.99, 22.18], [-0.0, 5.98, 22.18], [1.99, 5.98, 24.15], [3.99, 0.0, 24.18], [3.98, 7.97, 6.78], [5.98, 1.99, 6.82], [3.98, 0.0, 8.76], [5.98, 0.0, 8.77], [3.99, 1.99, 8.78], [5.97, 1.99, 10.69], [3.98, 7.97, 10.76], [5.98, 1.99, 13.46], [3.99, 0.0, 13.51], [5.98, 1.99, 15.46], [3.99, 1.99, 15.46], [5.98, 0.0, 15.46], [3.99, 0.0, 17.41], [5.98, 1.99, 17.46], [3.99, 7.97, 20.18], [5.98, 1.99, 20.24], [3.99, -0.0, 22.19], [5.98, -0.0, 22.18], [3.99, 1.99, 22.18], [5.98, 1.99, 24.15], [-0.0, 3.98, 24.19], [3.98, 3.98, 6.78], [5.98, 5.97, 6.82], [3.98, 3.99, 8.76], [5.98, 3.99, 8.77], [3.99, 5.98, 8.78], [5.97, 5.98, 10.69], [3.98, 3.98, 10.76], [5.98, 5.98, 13.46], [3.99, 3.99, 13.51], [5.98, 5.98, 15.46], [3.99, 5.98, 15.46], [5.98, 3.99, 15.46], [3.99, 3.99, 17.41], [5.98, 5.98, 17.46], [3.99, 3.99, 20.18], [5.98, 5.98, 20.24], [3.99, 3.99, 22.19], [5.98, 3.99, 22.18], [3.99, 5.98, 22.18], [5.98, 5.98, 24.15], [0.0, 7.97, 24.18], [3.71, 6.82, 44.13], [2.94, 4.45, 41.35], [3.75, 6.85, 38.49], [2.95, 4.46, 35.8], [3.75, 6.85, 33.1], [2.95, 4.45, 30.42], [3.74, 6.79, 27.68], [5.3, 3.63, 44.13], [4.53, 1.26, 41.35], [5.34, 3.66, 38.49], [4.54, 1.27, 35.8], [5.34, 3.66, 33.1], [4.53, 1.26, 30.42], [5.36, 3.64, 27.66], [0.52, 5.23, 44.13], [7.72, 2.86, 41.35], [0.56, 5.26, 38.49], [7.73, 2.86, 35.8], [0.56, 5.26, 33.1], [7.73, 2.86, 30.42], [0.56, 5.27, 27.67], [2.11, 2.04, 44.13], [1.34, 7.64, 41.35], [2.15, 2.07, 38.49], [1.35, 7.65, 35.8], [2.15, 2.07, 33.1], [1.35, 7.65, 30.42], [2.13, 2.03, 27.62], [6.9, 0.45, 44.13], [6.13, 6.04, 41.35], [6.93, 0.47, 38.49], [6.14, 6.05, 35.8], [6.93, 0.47, 33.1], [6.13, 6.05, 30.44], [6.89, 0.46, 27.7]], "largest_force_eV_per_A": 0.018}, "run_times": ["structure search with the learned potential PET-MAD and D3 (119 atoms): 122 s on 16 vCPUs (Intel Xeon).", "r²SCAN+rVV10 potentials and edges of a bulk crystal in our DFT code, 2 runs (1 to 7 atoms): 5 to 9 s each on 16 vCPUs (AMD EPYC, Intel Xeon).", "HSE06 band edges of a bulk crystal in our DFT code, 2 runs (1 to 7 atoms): 5 to 7 s each on 16 vCPUs (AMD EPYC).", "r²SCAN+rVV10 relaxation of a slab in our DFT code, 3 runs (35 to 119 atoms): 31 to 173 s each on 16 vCPUs (AMD EPYC).", "r²SCAN+rVV10 single point of a slab in our DFT code, 3 runs (35 to 119 atoms): 27 to 100 s each on 16 vCPUs (AMD EPYC, Intel Xeon)."]}